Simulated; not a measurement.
{"formula": "PSeAt", "space_group": "P2_1/c", "property": "orbital make-up of the electronic states", "method": {"name": "r²SCAN+rVV10, with Löwdin's projections of the states", "program": "our DFT code", "known_error": "In our tests on 61 crystals, our DFT code and VASP agreed within 0.05 eV on a centre and 1 point on a share nine times in ten, but another choice of orbitals often changes a share by 10 to 60% of itself, and typically moves a centre by 0.1 eV, or by 0.3 for an early metal's d and 0.7 for a metal's p."}, "notes": ["Our DFT code projects the states on free atoms' orbitals, made orthogonal by Löwdin's method, and our own script averages over energy, so counts and shares are approximate.", "A shell's centre is the mean energy of the middle 80% of its filled states, over all its element's atoms, and its marks are the means around their 10% and 90% points. Its count includes its share of the bonds, so a formally empty shell has one too.", "Energies are from the valence-band top, and states are counted down to −17 eV. A shell may have gaps between its marks, so its centre is a mean and needn't be a level. Weight in a distant band can pull a mark far out, and the centre too.", "The shares of the highest filled and the lowest empty state are means over any states that are degenerate with them. Those within 0.3 eV can differ, since a flatter band nearby can outweigh that state.", "The rest of the states lies in shells that aren't named, such as most elements' outer s, or in no orbital, as between the atoms.", "These states are calculated without spin–orbit coupling, which would split At 6p and Se 4p.", "The remaining notes are on the crystal's structure and ground state.", "Nearly all the compounds of At from which the hull is built are copies of like elements' compounds, so a missing competing phase is likelier than usual.", "Spin–orbit coupling, left out unless a result names it, is strong in At. In our r²SCAN tests it raised four astatides' formation energies by 0.2 eV per At atom, lowered KAtF₄'s by as much, and narrowed the astatides' gaps by up to 0.9 eV.", "The gap in r²SCAN+rVV10 is typically 20 to 30% too narrow, by our tests.", "With spin–orbit coupling a gap in r²SCAN+rVV10 is usually too narrow, so it needn't be nearer the real one than the gap without."], "values": {"filled_shells": {"P 3p": {"electrons_per_atom": 3.0, "centre_eV": -3.84, "lower_mark_eV": null, "upper_mark_eV": -1.1}, "Se 4p": {"electrons_per_atom": 4.2, "centre_eV": -2.94, "lower_mark_eV": -7.4, "upper_mark_eV": -0.5}, "At 6p": {"electrons_per_atom": 5.0, "centre_eV": -1.9, "lower_mark_eV": -4.5, "upper_mark_eV": -0.5}}, "shares_within_0.3_eV_of_the_valence_band_top_percent": {"At 6p": 45, "Se 4p": 39, "P 3p": 10, "the rest": 6}, "shares_within_0.3_eV_of_the_conduction_band_bottom_percent": {"P 3p": 44, "At 6p": 33, "Se 4p": 10, "the rest": 13}, "shares_of_the_highest_filled_state_percent": {"Se 4p": 44, "At 6p": 44, "P 3p": 7, "the rest": 4}, "shares_of_the_lowest_empty_state_percent": {"P 3p": 36, "At 6p": 28, "Se 4p": 16, "the rest": 20}}, "structure": {"cell": {"a": 8.925, "b": 4.386, "c": 13.659, "beta": 135.8}, "sites": [["P", "4e", 0.0048, 0.167, 0.353], ["Se", "4e", 0.2119, 0.0292, 0.3185], ["At", "4e", 0.318, 0.028, 0.0876]], "relaxed_in": "r²SCAN+rVV10", "starting_structure": "a guess, made by putting other elements into another crystal's structure, with its cell estimated from like compounds, by learned potentials and a fit to DFT's volumes"}, "ground_state": {"method": "r²SCAN+rVV10", "program": "our DFT code", "energy_above_hull_meV_per_atom": 40, "magnetic_order": "none"}, "notes_on_the_results": {"notes": ["Part of P 3p lies far down, among the s bands, which pull its lower mark down to −10.4 eV, so that isn't given as a value."]}, "run_times": {"this_property": ["Our DFT code, r²SCAN+rVV10 single point with density of states (12 atoms, 54 k-points, 546-point k-mesh for the density of states): 64 s on 16 vCPUs (Intel Xeon)."]}}